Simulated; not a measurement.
{"property": "how strain changes a point defect's energies", "host": "zircon-type HfSiO4", "formula": "HfSiO4", "defect": "Al on a site of Si paired with P on a site of Si", "symbol": "Al_Si–P_Si", "method": "Plane-wave PAW DFT, in a supercell of 180 sites with one k-point away from Γ, Gaussian smearing of 0.01 eV and no symmetry, at 0 K and without vibrations, dispersion or spin–orbit coupling. Each charge starts from its own lowest site, structure and spin, which a search of many sites, rebonded shapes and random moves had found in r²SCAN and HSE06, without strain and with an older build. HSE06 relaxed the atoms to 0.005 eV/Å without strain, and to 0.01 at each strain of the series. DD-r²SCAN, r²SCAN and HSEsol each moved the atoms again, without strain. Each method has its own lattice and elastic constants, and its cutoff's middle is 510 eV in HSE06, 570 eV in DD-r²SCAN, 570 eV in r²SCAN and 570 eV in HSEsol. DD-r²SCAN is a dielectric-dependent global hybrid on r²SCAN, whose 26.9% of exact exchange is the inverse of r²SCAN's optical permittivity. Each relaxed cell was searched for lower electronic states, with an open shell's net spin held. A strained one starts from the unstrained structure and magnetic order, so another form may come lower under strain. Dipoles come from the stress less the perfect supercell's, averaged over the defect's own symmetry. Charged formation energies have Kumagai and Oba's correction, with r²SCAN's static permittivity and its slope in the strain. Their dipoles take the band edge's own slope, in place of the program's estimated offset.", "known_error": "Against measurements, and as a share of their mean size, HSE06 missed the volumes of 12 dopants in Si, Ge, GaAs and diamond by 20% on average, the pressure shifts of 16 levels in Si, Ge, GaAs and InP by 19%, and the traceless dipoles of 6 defects in Si and diamond by 26%, with every clear sign right. Most of those levels' shifts are largely the band's own. No other host was checked, and so no oxide or nitride.", "definitions": "Strain and stress are positive in tension. The conventional cell's a lies along x and its b in the plane of x and y, and tensors are listed as xx, yy, zz, yz, xz and xy. The elastic dipole is minus the formation energy's slope in the strain, with the atoms' chemical potentials fixed. The relaxation volume is that energy's slope in the pressure, where 1 Å³ is 6.24 meV/GPa. It's the crystal's change of volume at a fixed number of sites. An atom's listed neighbours are only its nearest, and may leave out bonds that are over about a tenth longer. A charged defect's values depend on where its electrons go, and have the Fermi level tied to the valence band's top unless they name the conduction band. Where a strain splits either edge, dipoles and slopes take its mean, while the series takes the highest valence state and the lowest conduction one. Under biaxial strain the crystal is a film on the named plane with a free face, and under uniaxial stress a bar along the named direction with free sides, both by linear elasticity. Slopes are for the printed orientation under each equivalent plane or direction. The series takes at each sign the one that lowers the energy most, as if the defect could turn. Each charge is oriented and turned by itself, so the difference of two charges' printed slopes needn't be a level's. The values hold only for the printed form and its copies under the host's symmetry. Any form on an unlike site or along an unlike bond wasn't strained, though it can lie close in energy and have slopes of the other sign.", "notes": ["By the search it can also take the charge -4 and -2, at which it wasn't strained.", "All the methods share a supercell and k-point that needn't have the host's symmetry. Where an unpaired electron has nearly equal orbitals to choose from, that can pick one or turn the dipole.", "r²SCAN has no value for the charge +1, since its spin was shared out differently."], "host_crystal": {"space_group": "I4_1/amd", "a_b_c_Å": {"HSE06": [6.591, 6.591, 5.958], "DD-r²SCAN": [6.552, 6.552, 5.937], "r²SCAN": [6.581, 6.581, 5.971], "HSEsol": [6.547, 6.547, 5.927]}, "volume_per_atom_Å3": {"HSE06": 10.78, "DD-r²SCAN": 10.62, "r²SCAN": 10.78, "HSEsol": 10.58}, "bulk_modulus_GPa": {"HSE06": 231, "DD-r²SCAN": 248, "r²SCAN": 235, "HSEsol": 244}, "elastic_constants_in_HSE06_GPa": {"C11": 438, "C12": 66, "C13": 155, "C33": 507, "C44": 116, "C66": 53}, "band_gap_eV": {"HSE06": 7.24, "DD-r²SCAN": 8.67, "r²SCAN": 5.99, "HSEsol": 7.25}, "gap_under_pressure_meV_per_GPa": {"HSE06": 24.6, "DD-r²SCAN": 24.3, "r²SCAN": 24.8, "HSEsol": 22.5}, "dipole_to_add_per_unit_charge_for_the_conduction_band_in_HSE06_eV": [5.8, 5.8, 5.3, 0.0, 0.0, 0.0]}, "states": [{"charge": 1, "net_spin_μB": 1, "structure_in_HSE06": {"point_group_within_0.04_Å": "m", "in_words": "One P has 4 O at 1.53 to 1.54 Å, and lies on a site of Si, which in the perfect crystal has 4 neighbours at a mean 1.62 Å. One Al has 4 O at 1.70 to 1.81 Å, and lies 0.17 Å from a site of Si, which in the perfect crystal has 4 neighbours at a mean 1.62 Å. The largest moments, in μB, are 0.78 on O.", "nearest_atoms_Å": ["Al 0.00 1.57 -0.72", "P 0.00 -1.57 0.72", "O 0.00 -0.41 1.72", "O 1.17 -1.56 -0.27", "O 0.00 -2.75 1.70", "O -1.17 -1.56 -0.27", "O 1.26 1.71 0.41", "O 0.00 0.43 -1.98", "O -1.26 1.72 0.41", "O 0.00 2.97 -1.87"]}, "Bader_charges_and_volumes_in_HSE06": "P +3.89 e and 2.7 Å³; Al +2.56 e and 3.4 Å³; the perfect host's Hf +2.85 e and 9.4 Å³; the perfect host's O -1.54 e and 13.1 Å³; the perfect host's Si +3.30 e and 2.8 Å³", "elastic_dipole_eV": {"HSE06": [1.5, 7.9, 6.7, 1.1, 0.0, 0.0], "DD-r²SCAN": [1.2, 8.7, 6.9, 1.3, 0.0, 0.0], "HSEsol": [1.5, 7.5, 6.4, 1.0, 0.0, 0.0]}, "relaxation_volume_Å3": {"HSE06": 3.5, "DD-r²SCAN": 3.5, "HSEsol": 3.2}, "relaxation_volume_with_the_Fermi_level_at_the_conduction_band_Å3": {"HSE06": 7.5, "DD-r²SCAN": 7.4, "HSEsol": 6.8}, "slopes_of_the_formation_energy": {"meV_per_%_of_biaxial_strain": {"(0 0 1)": {"HSE06": -52, "DD-r²SCAN": -57, "HSEsol": -50}}, "meV_per_%_of_strain_under_uniaxial_stress": {"[1 0 0]": {"HSE06": 9, "DD-r²SCAN": 12, "HSEsol": 8}, "[0 1 0]": {"HSE06": -58, "DD-r²SCAN": -66, "HSEsol": -56}}}}, {"charge": 0, "net_spin_μB": 0, "structure_in_HSE06": {"point_group_within_0.1_Å": "m", "in_words": "One P has 4 O at 1.53 to 1.54 Å, and lies on a site of Si, which in the perfect crystal has 4 neighbours at a mean 1.62 Å. One Al has 4 O at 1.72 to 1.73 Å, and lies on a site of Si, which in the perfect crystal has 4 neighbours at a mean 1.62 Å.", "nearest_atoms_Å": ["Al 0.00 1.65 -0.75", "P 0.00 -1.65 0.75", "O 1.18 -1.64 -0.24", "O -1.18 -1.64 -0.24", "O 0.00 -0.49 1.76", "O 0.00 -2.83 1.73", "O 0.00 2.90 -1.93", "O 1.25 1.65 0.44", "O 0.00 0.37 -1.91", "O -1.25 1.65 0.44"]}, "Bader_charges_and_volumes_in_HSE06": "P +3.89 e and 2.7 Å³; Al +2.56 e and 3.4 Å³", "elastic_dipole_eV": {"HSE06": [3.6, 3.6, 6.4, 0.2, 0.0, 0.0], "DD-r²SCAN": [3.6, 3.6, 6.4, 0.2, 0.0, 0.0], "r²SCAN": [3.5, 3.6, 6.1, 0.2, 0.0, 0.0], "HSEsol": [3.4, 3.5, 6.1, 0.1, 0.0, 0.0]}, "relaxation_volume_Å3": {"HSE06": 2.9, "DD-r²SCAN": 2.7, "r²SCAN": 2.8, "HSEsol": 2.7}, "slopes_of_the_formation_energy": {"meV_per_%_of_biaxial_strain": {"(0 0 1)": {"HSE06": -33, "DD-r²SCAN": -33, "r²SCAN": -33, "HSEsol": -31}}, "meV_per_%_of_strain_under_uniaxial_stress": {"[1 0 0], [0 1 0]": {"HSE06": -16, "DD-r²SCAN": -15, "r²SCAN": -15, "HSEsol": -15}}}}], "levels": [{"transition": "(+1/0)", "above_the_valence_band_eV": {"HSE06": 0.42, "DD-r²SCAN": 1.2, "HSEsol": 0.36}, "growth_of_its_distance_from_the_valence_band_meV_per_GPa": {"HSE06": -4, "DD-r²SCAN": -5, "HSEsol": -4}, "growth_of_its_distance_from_the_conduction_band_meV_per_GPa": {"HSE06": 29, "DD-r²SCAN": 29, "HSEsol": 26}}], "agreement_of_the_methods": "Each of the defect's volumes and slopes has 3 to 4 methods. Of the 10 that aren't close to zero, they agree on every sign, and their range is a median 10% of the largest size. They agree on the order of the charges' volumes.", "series_in_HSE06": {"hydrostatic_pressure": {"volume_change_%": [-1.5, 0.0, 1.5], "pressure_GPa": [3.61, 0.0, -3.33], "band_gap_eV": [7.323, 7.238, 7.152], "charge_+1": {"change_in_formation_energy_meV": [77, 0, -76], "the_same_at_the_conduction_band_meV": [161, 0, -163], "mean_distance_from_P_to_its_4_nearest_O_Å": [1.531, 1.535, 1.539], "mean_distance_from_Al_to_its_4_nearest_O_Å": [1.72, 1.728, 1.736]}, "charge_0": {"change_in_formation_energy_meV": [62, 0, -64], "mean_distance_from_P_to_its_4_nearest_O_Å": [1.531, 1.534, 1.538], "mean_distance_from_Al_to_its_4_nearest_O_Å": [1.717, 1.726, 1.734]}, "(+1/0)_above_the_valence_band_eV": [0.407, 0.422, 0.434]}, "biaxial_strain_on_(0 0 1)": {"strain_%": [-2.0, -1.0, 0.0, 1.0, 2.0], "stress_GPa": [-9.11, -4.33, 0.0, 3.88, 7.31], "volume_change_per_unit_strain": 1.39, "band_gap_eV": [7.374, 7.32, 7.238, 7.15, 7.062], "rise_of_the_valence_top_beyond_its_mean_slope_meV": [-2, 1, 0, 5, 11], "charge_+1": {"change_in_formation_energy_meV": [99, 53, 0, -48, -94], "the_same_at_the_conduction_band_meV": [234, 134, 0, -136, -270], "mean_distance_from_P_to_its_4_nearest_O_Å": [1.529, 1.532, 1.535, 1.537, 1.539], "mean_distance_from_Al_to_its_4_nearest_O_Å": [1.719, 1.724, 1.728, 1.731, 1.734]}, "charge_0": {"change_in_formation_energy_meV": [59, 31, 0, -34, -72], "mean_distance_from_P_to_its_4_nearest_O_Å": [1.529, 1.532, 1.534, 1.537, 1.538], "mean_distance_from_Al_to_its_4_nearest_O_Å": [1.716, 1.721, 1.726, 1.73, 1.733]}, "(+1/0)_above_the_valence_band_eV": [0.382, 0.401, 0.422, 0.435, 0.444]}, "uniaxial_stress_along_[1 0 0]_unless_another_is_named": {"strain_%": [-1.0, 0.0, 1.0], "stress_GPa": [-4.05, 0.0, 3.74], "volume_change_per_unit_strain": 0.66, "band_gap_eV": [7.277, 7.238, 7.197], "charge_+1": {"direction": ["[1 0 0]", null, "[0 1 0]"], "change_in_formation_energy_meV": [-10, 0, -58], "the_same_at_the_conduction_band_meV": [29, 0, -99], "mean_distance_from_P_to_its_4_nearest_O_Å": [1.534, 1.535, 1.536], "mean_distance_from_Al_to_its_4_nearest_O_Å": [1.726, 1.728, 1.73]}, "charge_0": {"change_in_formation_energy_meV": [14, 0, -17], "mean_distance_from_P_to_its_4_nearest_O_Å": [1.533, 1.534, 1.536], "mean_distance_from_Al_to_its_4_nearest_O_Å": [1.724, 1.726, 1.728]}, "(+1/0)_above_the_valence_band_eV": [0.446, 0.422, 0.463]}}, "run_times": ["HSE06 relaxation and search for lower states of the perfect supercell, in the DFT code (180 atoms): 38 s on one H200.", "HSE06 relaxation and search for lower states, in the DFT code, 2 runs (180 atoms): 50 s each on one H100.", "HSE06 relaxations and searches for lower states under strain of the perfect supercell, in the DFT code, 4 runs (180 atoms): 69 to 143 s each on one H200.", "HSE06 relaxations and searches for lower states under strain, in the DFT code, 2 runs (180 atoms): 287 to 306 s each on one H100.", "DD-r²SCAN relaxation and search for lower states of the perfect supercell, in the DFT code (180 atoms): 55 s on one H200.", "DD-r²SCAN relaxation and search for lower states, in the DFT code, 2 runs (180 atoms): 62 to 77 s each on one H100.", "r²SCAN relaxation and search for lower states of the perfect supercell, in the DFT code (180 atoms): 201 s on 16 vCPUs (AMD EPYC).", "r²SCAN relaxation and search for lower states, in the DFT code, 2 runs (180 atoms): 287 to 601 s each on 16 vCPUs (AMD EPYC 9755, Intel Xeon 6975P-C).", "HSEsol relaxation and search for lower states of the perfect supercell, in the DFT code (180 atoms): 69 s on one H100.", "HSEsol relaxation and search for lower states, in the DFT code, 2 runs (180 atoms): 63 to 65 s each on one H100."]}